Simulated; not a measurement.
{"material": "P-42₁c Pd₄S(100) on P6₃mc ZnO(11-20)", "family": "metals on semiconductors and insulators", "design": {"substrate": "ZnO", "film": "Pd4S", "fit": 1}, "method": "One abrupt interface between two stoichiometric slabs in vacuum, at 0 K, with the film strained to the substrate. Indices are on the axes of each space group's standard setting. Each crystal was relaxed beforehand in r²SCAN+rVV10 in VASP. The learned potential PET-MAD ranked its faces and endings, and with D3 chose the arrangement, and but for magnetic metals and some other magnets set the film's thinning and inner displacements and each slab's far face, which DFT holds as they are. r²SCAN+rVV10 in our DFT code (PAW, 480 eV, dipole correction) relaxed up to 6 Å on each side of the interface, and the same atoms of each slab alone, for up to three pairs of endings. The values are those of the pair with the highest work of separation less the cost of its two cuts, which is the potential's less what the bare slabs gain in DFT. Band edges are those of the unstrained bulk crystals in HSE06, plus any spin–orbit shift from r²SCAN in VASP, lined up by the atoms' potentials in each slab's middle, and followed to the interface along any field there.", "check_against_measurements": {"summary": "The barriers were compared with published measurements on 249 pairs, whatever face was measured and with a pair's two barriers related by its measured gap, and were 0.45 eV off for electrons and 0.53 for holes (root mean square), with the largest misses on wide gaps. Their differences between two substrates under one metal beat predicting none, though for electrons only narrowly without the gaps of over 5 eV, but those between two metals on one substrate didn't: they were 0.44 eV off against 0.38, though 70% of those measured at 0.2 eV or more had the right sign. The works were compared with those of 62 pairs, mostly from liquid drops on ceramics or glass and then raised by 28% (the median by which the solid metals' calculated surface energies exceed their liquids' measured surface tensions), and were 0.76 J/m² too high on average, most of all on nitrides, SiC and diamond, and their differences were worse than predicting none (1.04 against 0.54 J/m²). The dipole is unchecked. Where two metals' barriers were calculated to differ by 0.65 eV or more, the measured difference was typically a third of that, so a ranking of metals is the calculation's, and may not hold in real contacts. The 25 electron barriers that were calculated at 0.6 eV or less, with 1.5 eV or more for holes, were 0.5 eV too low on average. About a fifth of the library was added after this comparison: most of its magnets, ordered alloys and semimetals, every crystal of over 24 atoms, and those with Pr, Nd or a noble gas. Eleven electron barriers with those metals, seven of them Cr's, were then 0.77 eV off, or 0.43 without Cr on BN, which was 2.2 eV too low. Three more were stopped unfinished.", "properties": {"electron barrier": {"bar": "missed, with an error in a change of substrate of 0.63 eV, against a bar of 0.40 and 1.31 for predicting no change", "least_change_taken_as_resolved": "0.65 eV"}, "hole barrier": {"bar": "missed, with an error in a change of substrate of 0.80 eV, against a bar of 0.40 and 1.71 for predicting no change", "least_change_taken_as_resolved": "0.8 eV"}}, "failed": {"a barrier's change between two metals on one substrate": "an error of 0.44 eV, against a bar of 0.40 and 0.38 for predicting no change", "work of separation": "an error in a change of 1.04 J/m², against a bar of 0.45 and 0.54 for predicting no change"}}, "known_limit": "Against measurements of liquid metals on crystals with a gap, this method's works of separation did worse than predicting no change. They are those of ideal, clean faces, and can be many times the measured ones, above all on diamond, SiC and nitrides.", "warnings": ["Nothing tests how far the two crystals would react in time, or whether this interface could be grown. Other faces, endings or oxygen contents can give very different values."], "caution": "Some of these results are doubtful; see the notes after them.", "substrate": {"formula": "ZnO", "space_group": "P6_3mc", "lattice_lengths_A": [3.232, 3.232, 5.202], "face": "(11-20)", "cells_in_the_ending": 1, "outer_planes_before_relaxing": "Zn₂O₂, Zn₂O₂ at 1.6 Å", "on_the_relaxed_bare_face": "each element's outermost atom lies at a depth of 0.0 Å for O and 0.2 Å for Zn", "hse06_gap_eV": 2.52, "r2scan_rvv10_gap_without_spin_orbit_coupling_eV": 1.19, "spin_orbit_coupling_included": true, "bare_ionisation_energy_eV": 7.19, "bare_electron_affinity_eV": 4.67}, "film": {"formula": "Pd4S", "space_group": "P-42_1c", "lattice_lengths_A": [5.136, 5.136, 5.599], "face": "(100)", "cells_in_the_ending": 1, "outer_planes_before_relaxing": "Pd, Pd₂ at 0.5 Å, Pd at 1.1 Å, S at 1.8 Å", "on_the_relaxed_bare_face": "each element's outermost atom lies at a depth of 0.0 Å for Pd and 1.2 Å for S", "note": "The lattice lengths are the unstrained crystal's, and the bare levels the strained film's.", "bare_work_function_eV": 4.96}, "fit": "1 cell of Pd₄S(100) on 1 of ZnO(11-20), with [010] along [0001], in 29.1 Å² and 81 atoms; the film is strained by +1.3% and +0.0% in the plane and −0.5% along its normal", "values": {"electron_barrier_eV": 0.47, "hole_barrier_eV": 2.05, "work_of_separation_J_per_m2": 1.8, "shortest_distance_across_A": 2.18, "interface_dipole_eV": -0.18}, "standard_errors": {"electron_barrier_eV": 0.2, "hole_barrier_eV": 0.2, "interface_dipole_eV": 0.2}, "definitions": {"electron_barrier_eV": "The substrate's conduction edge less the Fermi level.", "hole_barrier_eV": "The Fermi level less the substrate's valence edge.", "work_of_separation_J_per_m2": "The energy to part the interface into two relaxed slabs, with the film still strained.", "shortest_distance_across_A": "The shortest distance between an atom of the substrate and one of the film.", "interface_dipole_eV": "How far joining raises the film's levels against the substrate's, from where a common vacuum level puts them.", "standard_errors": "Rough allowances for tied endings, a field in a slab, charge in r²SCAN's bands or a semimetal's gap on the k-mesh. They aren't statistical, and leave out the method's own error."}, "search": ["the learned potential PET-MAD, with D3's dispersion, relaxed 32 placings of 2 pairs of endings, and has a work of separation of 1.79 J/m² for this one", "ZnO ends, before relaxing and in one cell of its face, in Zn₂O₂, Zn₂O₂ at 1.6 Å", "Pd₄S ends, before relaxing and in one cell of its face, in Pd, Pd₂ at 0.5 Å, Pd at 1.1 Å, S at 1.8 Å"], "other_endings": ["in the same DFT with Pd₄S ending in S, Pd at 0.8 Å, Pd₂ at 1.3 Å, Pd at 1.8 Å, which ranks 0.65 J/m² behind: electron barrier 0.83 eV, hole barrier 1.69 eV, dipole −0.07 eV and work of separation 1.12 J/m², with a bare work function of 5.43 eV for Pd₄S and Pd–O nearest across (its joined cell's furthest atom, of S, moved 0.32 Å; less sure, for a slab that may have changed form)"], "bonding": "shortest distance across 2.18 Å (Pd–O, the film's atom first); contacts within 1.17 times their covalent radii and 0.7 Å of both atoms' shortest: Pd–O 6.9 per nm² at 2.18–2.25 Å, Pd–Zn 13.7 per nm² at 2.57–2.73 Å", "structure": {"cell_A": [[5.202, 0.0, 0.0], [0.0, 5.598, 0.0], [0.0, 0.0, 48.0]], "symbols": "Zn Zn O O Zn Zn O O Zn Zn O O Zn Zn O O Zn Zn O O Zn Zn O O Zn Zn O O Zn Zn O O Zn Zn O O Zn Zn O O Zn Zn O O Zn Zn O O Zn Zn O O Zn Zn O O S Pd Pd Pd Pd S Pd Pd Pd Pd S Pd Pd Pd Pd S Pd Pd Pd Pd S Pd Pd Pd Pd", "substrate_atoms": 56, "positions_from_the_learned_potential_A": [[5.06, 0.71, 7.05], [2.47, 4.9, 7.05], [3.24, 0.98, 6.8], [0.64, 4.63, 6.8], [5.2, 3.69, 8.37], [2.6, 1.91, 8.37], [3.23, 3.76, 8.42], [0.63, 1.84, 8.42], [5.19, 0.92, 10.05], [2.59, 4.68, 10.06], [3.22, 0.95, 10.02], [0.62, 4.65, 10.02], [0.0, 3.73, 11.64], [2.6, 1.87, 11.64], [3.23, 3.73, 11.64], [0.63, 1.87, 11.64], [0.0, 0.93, 13.26], [2.6, 4.66, 13.26], [3.23, 0.93, 13.26], [0.63, 4.66, 13.26], [0.0, 3.73, 14.87], [2.6, 1.87, 14.87], [3.23, 3.73, 14.87], [0.63, 1.87, 14.87], [0.0, 0.93, 16.49], [2.6, 4.66, 16.49], [3.23, 0.93, 16.49], [0.63, 4.66, 16.49], [0.0, 3.73, 18.11], [2.6, 1.87, 18.11], [3.23, 3.73, 18.11], [0.63, 1.87, 18.11], [0.0, 0.93, 19.72], [2.6, 4.66, 19.72], [3.23, 0.93, 19.72], [0.63, 4.66, 19.72], [0.0, 3.73, 21.34], [2.6, 1.87, 21.34], [3.23, 3.73, 21.34], [0.63, 1.87, 21.34], [5.2, 0.93, 22.95], [2.6, 4.67, 22.94], [3.22, 0.94, 22.96], [0.62, 4.67, 22.94], [5.19, 3.72, 24.53], [2.6, 1.88, 24.57], [3.22, 3.74, 24.55], [0.63, 1.87, 24.55], [0.02, 0.93, 26.17], [2.58, 4.69, 26.13], [3.25, 0.94, 26.19], [0.61, 4.67, 26.15], [5.16, 3.69, 27.7], [2.69, 1.83, 27.82], [3.2, 3.75, 27.73], [0.71, 1.91, 27.68], [5.11, 5.05, 41.2], [3.98, 3.23, 40.25], [3.33, 0.41, 40.09], [0.73, 1.25, 39.92], [1.37, 4.07, 39.69], [2.51, 2.21, 38.81], [4.38, 4.54, 37.95], [4.45, 1.75, 37.54], [1.89, 0.4, 37.37], [1.64, 3.28, 36.97], [0.06, 5.42, 36.08], [3.89, 3.49, 35.43], [3.46, 0.69, 35.0], [0.85, 1.72, 34.82], [1.34, 4.46, 34.44], [2.69, 2.6, 33.69], [4.46, 5.16, 32.71], [4.65, 2.38, 32.57], [1.88, 0.85, 32.35], [1.97, 3.68, 31.8], [0.47, 5.43, 30.74], [4.32, 3.7, 30.2], [3.68, 0.98, 30.24], [1.12, 1.87, 29.86], [1.9, 4.61, 29.22]], "relaxed_positions_A": [[5.06, 0.71, 7.05], [2.47, 4.9, 7.05], [3.24, 0.98, 6.8], [0.64, 4.63, 6.8], [5.2, 3.69, 8.37], [2.6, 1.91, 8.37], [3.23, 3.76, 8.42], [0.63, 1.84, 8.42], [5.19, 0.92, 10.05], [2.59, 4.68, 10.06], [3.22, 0.95, 10.02], [0.62, 4.65, 10.02], [0.0, 3.73, 11.64], [2.6, 1.87, 11.64], [3.23, 3.73, 11.64], [0.63, 1.87, 11.64], [0.0, 0.93, 13.26], [2.6, 4.66, 13.26], [3.23, 0.93, 13.26], [0.63, 4.66, 13.26], [0.0, 3.73, 14.87], [2.6, 1.87, 14.87], [3.23, 3.73, 14.87], [0.63, 1.87, 14.87], [0.0, 0.93, 16.49], [2.6, 4.66, 16.49], [3.23, 0.93, 16.49], [0.63, 4.66, 16.49], [0.0, 3.73, 18.11], [2.6, 1.87, 18.11], [3.23, 3.73, 18.11], [0.63, 1.87, 18.11], [0.0, 0.93, 19.72], [2.6, 4.66, 19.72], [3.23, 0.93, 19.72], [0.63, 4.66, 19.72], [0.0, 3.73, 21.34], [2.6, 1.87, 21.34], [3.23, 3.73, 21.34], [0.63, 1.87, 21.34], [5.19, 0.92, 22.94], [2.59, 4.67, 22.94], [3.22, 0.93, 22.96], [0.62, 4.66, 22.95], [5.18, 3.7, 24.54], [2.59, 1.86, 24.58], [3.21, 3.72, 24.55], [0.62, 1.85, 24.56], [0.0, 0.9, 26.18], [2.57, 4.66, 26.14], [3.23, 0.91, 26.19], [0.6, 4.64, 26.16], [5.16, 3.7, 27.75], [2.67, 1.8, 27.82], [3.2, 3.7, 27.72], [0.69, 1.9, 27.67], [5.18, 5.13, 41.2], [4.05, 3.32, 40.25], [3.39, 0.49, 40.1], [0.79, 1.33, 39.92], [1.44, 4.15, 39.69], [2.57, 2.29, 38.81], [4.45, 4.62, 37.95], [4.51, 1.83, 37.54], [1.95, 0.49, 37.37], [1.7, 3.36, 36.97], [0.12, 5.5, 36.09], [3.95, 3.58, 35.43], [3.52, 0.78, 35.0], [0.92, 1.8, 34.82], [1.41, 4.56, 34.43], [2.75, 2.68, 33.69], [4.46, 5.18, 32.72], [4.71, 2.39, 32.55], [1.92, 0.9, 32.34], [1.98, 3.71, 31.79], [0.52, 5.48, 30.76], [4.32, 3.77, 30.22], [3.72, 1.0, 30.22], [1.14, 1.95, 29.88], [1.91, 4.64, 29.21]], "largest_force_eV_per_A": 0.025}, "notes_on_the_results": {"warnings": ["The Fermi level has reached r²SCAN's own conduction band, whose carriers hold it back, so the barriers are less sure. The edges are read just behind the relaxed atoms.", "In the joined cell, through much of the slab of Pd₄S, some distances between neighbours have changed by about 0.4 Å beyond any strain, so it may no longer have the structure that is named."]}, "run_times": ["structure search with the learned potential PET-MAD and D3 (81 atoms): 131 s on 16 vCPUs (Intel Xeon).", "r²SCAN+rVV10 potentials and edges of a bulk crystal in our DFT code (4 atoms): 4 s on 16 vCPUs (AMD EPYC).", "HSE06 band edges of a bulk crystal in our DFT code (4 atoms): 13 s on 16 vCPUs (Intel Xeon).", "r²SCAN+rVV10 relaxation of a slab in our DFT code, 5 runs (25 to 81 atoms): 40 to 288 s each on 16 vCPUs (Intel Xeon).", "r²SCAN+rVV10 single point of a slab in our DFT code, 5 runs (25 to 81 atoms): 43 to 298 s each on 16 vCPUs (Intel Xeon)."]}